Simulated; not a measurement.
{"formula": "Lu2Ti4O11", "space_group": "C2/c", "property": "band gap", "method": {"name": "HSE06, without phonons or spin–orbit coupling, but for the values that name the coupling", "program": "dft"}, "notes": ["Coordinates of k are in the reciprocal axes of the conventional cell."], "values": {"band_gap_eV": 4.81, "gap_type": "direct", "valence_top_at": "zone-boundary point k = (1, 0, 0)", "conduction_bottom_at": "zone-boundary point k = (1, 0, 0)", "least_direct_gap_eV": 4.81, "band_gap_with_spin_orbit_eV": 4.77}, "structure": {"cell": {"a": 13.235, "b": 4.991, "c": 12.79, "beta": 111.08}, "sites": [["Lu", "8f", 0.1883, -0.0021, 0.1156], ["Ti", "8f", 0.0319, 0.4815, 0.4031], ["Ti", "8f", 0.1118, 0.0161, 0.8236], ["O", "4e", 0, 0.6819, 0.25], ["O", "8f", 0.0427, 0.1607, 0.1681], ["O", "8f", 0.0763, 0.3504, 0.5551], ["O", "8f", 0.1275, 0.2024, 0.9545], ["O", "8f", 0.1641, 0.3103, 0.39], ["O", "8f", 0.2202, 0.1539, 0.7885]], "relaxed_in": "r²SCAN", "starting_structure": "a guess, made by putting other elements into another crystal's structure, and relaxing or resizing it with learned potentials"}, "ground_state": {"method": "r²SCAN", "program": "dft", "energy_above_hull_meV_per_atom": 5, "band_gap_eV": 3.54, "magnetic_order": "none"}, "notes_on_the_results": {"notes": ["The valence bands are as high at a point near k = (0.58, 0.25, −0.65), to within 0.01 eV.", "The gap with spin–orbit coupling is HSE06's, less the 0.04 eV that the coupling takes from the gap in r²SCAN on this structure."], "on_the_method": {"known_error": "In our tests on 35 oxides of early transition metals to which it gave over 4 eV, HSE06's gap was always wider than the measured one, mostly an edge of absorption, by 1.0 eV on average."}}, "run_times": {"this_property": ["HSE06 single point with band energies (34 atoms, 25 k-points, bands at 8 k-points): 62 s on 16 vCPUs (AMD EPYC).", "r²SCAN+SOC single point with band energies (34 atoms, 30 k-points, with a search for the band edges over many further k-points): 67 s on 16 vCPUs (AMD EPYC).", "Together these used 34 vCPU-minutes.", "Of these, the runs added for a study of the band edges with spin–orbit coupling (methods run: r²SCAN+SOC) used 18 vCPU-minutes.", "A calculation may also rest on runs that weren't added for it."]}}